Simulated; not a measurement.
{"formula": "RbCaCuH4", "space_group": "P2_1/m", "property": "Bader charges", "method": {"name": "r²SCAN, with Bader's analysis of the density", "program": "our DFT code", "known_error": "In our tests on over 100 crystals, our DFT code's and VASP's mean charges of an element differed by 0.01 e in the median, and by about 0.3 e at most, in perchlorates, where our DFT code's match a calculation with all the electrons."}, "notes": ["A Bader charge is not an oxidation state: in a salt it's usually smaller, and in an alloy it also counts how the atoms share the space.", "Our own script averages the atoms' charges, and gives any maximum of the density on a bond between two like atoms of a non-metal or metalloid to those atoms.", "The remaining notes are on the crystal's structure and ground state.", "The gap in r²SCAN is typically 20 to 30% too narrow, by our tests."], "values": {"mean_charges_e": {"Rb": 0.79, "Ca": 1.49, "Cu": 0.03, "H": -0.58}, "mean_basin_volumes_Å3": {"Rb": 29.4, "Ca": 13.9, "Cu": 16.9, "H": 11.7}}, "structure": {"cell": {"a": 5.227, "b": 5.381, "c": 7.696, "beta": 99.03}, "sites": [["Rb", "2e", 0.245, 0.25, 0.4032], ["Ca", "2e", 0.7172, 0.25, 0.9807], ["Cu", "2e", 0.1906, 0.25, 0.8222], ["H", "2e", 0.1881, 0.25, 0.0323], ["H", "2e", 0.9008, 0.25, 0.7156], ["H", "4f", 0.3681, 0.0136, 0.7874]], "relaxed_in": "r²SCAN", "starting_structure": "a guess, made by putting other elements into another crystal's structure, and relaxing or resizing it with learned potentials"}, "ground_state": {"method": "r²SCAN", "program": "our DFT code", "energy_above_hull_meV_per_atom": 0, "magnetic_order": "none"}, "run_times": {"this_property": ["Our DFT code, r²SCAN single point with Bader charges (14 atoms, 200 k-points): 13 s on 16 vCPUs (Intel Xeon)."]}}